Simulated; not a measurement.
{"reaction": "RuH2(PF3)3 + CH4 → RuH3(CH3)(PF3)3", "what": "Oxidative addition in the gas: the metal inserts into the C–H bond of CH4.", "about": "One reaction of two uncharged molecules in the gas. The first is a precursor for atomic layer or chemical vapour deposition, a fragment of one or the product of its earlier exchanges, and the other a co-reactant, etchant, by-product or radical that it may meet. Such reactions run where doses overlap, and are only analogues of those on a surface. The reaction was listed by rule, so the same pair may react faster in another way, and its molecules may never have been made. Each is taken as a monomer, though some, such as BH3 and many of Al's, dimerise. Formulas show which atoms are joined, and no multiple bonds.", "method": {"program": "PySCF 2.15.1, in Gaussian basis sets with density fitting. Elements beyond Kr have scalar-relativistic core potentials, and lighter ones no relativity.", "search": "The learned potential OrbMol-v2 searched each molecule's shapes, conformers and spins. It sought the path from random guesses with the bonds half made, and by drawing the free molecules together, and followed each saddle down on both sides. Isomers of one complex are taken to interconvert freely.", "structures": "The lowest few forms of each molecule and the lowest path's saddles were relaxed in ωB97X-D3(BJ), in def2-TZVP with def2-SVP on C and H. So were that path's intermediates, and the reactants' complex and the deepest one where the potential binds them by over 34 kJ/mol, in one whole spin. That functional also gave the harmonic vibrations (by finite differences), the dipoles, the Mayer bond orders and the Hirshfeld charges, whose free atoms are spherical, spin-restricted Hartree–Fock ones."}, "no_result": "No minimum was found in which RuH3(CH3)(PF3)3 stays as it's written. In ωB97X-D3(BJ) the lowest of its 4 starts relaxed to a form in which a new H–H bond has formed. So no path was sought.", "run_times": ["search over shapes, conformers and spins, with the learned potential OrbMol-v2, 3 runs (5 to 20 atoms): 9 to 82 s each on 4 vCPUs (Intel Xeon).", "ωB97X-D3(BJ) relaxations and vibrations, and single points in four functionals, in PySCF, 2 runs (15 to 20 atoms): 2,512 to 2,594 s each on 32 vCPUs (AMD EPYC).", "ωB97X-D3(BJ) relaxations and vibrations, and single points in four functionals, in PySCF (5 atoms): 15 s on 4 vCPUs (AMD EPYC)."]}